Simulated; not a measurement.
{"formula": "FrGaSeS", "space_group": "P-1", "property": "orbital make-up of the electronic states", "method": {"name": "r²SCAN+rVV10, with Löwdin's projections of the states", "program": "our DFT code", "known_error": "In our tests on 61 crystals, our DFT code and VASP agreed within 0.05 eV on a centre and 1 point on a share nine times in ten, but another choice of orbitals often changes a share by 10 to 60% of itself, and typically moves a centre by 0.1 eV, or by 0.3 for an early metal's d and 0.7 for a metal's p."}, "notes": ["Our DFT code projects the states on free atoms' orbitals, made orthogonal by Löwdin's method, and our own script averages over energy, so counts and shares are approximate.", "A shell's centre is the mean energy of the middle 80% of its filled states, over all its element's atoms, and its marks are the means around their 10% and 90% points. Its count includes its share of the bonds, so a formally empty shell has one too.", "Energies are from the valence-band top, and states are counted down to −17 eV. A shell may have gaps between its marks, so its centre is a mean and needn't be a level. Weight in a distant band can pull a mark far out, and the centre too.", "The shares of the highest filled and the lowest empty state are means over any states that are degenerate with them. Those within 0.3 eV can differ, since a flatter band nearby can outweigh that state.", "The rest of the states lies in shells that aren't named, such as most elements' outer s, or in no orbital, as between the atoms. Most metals' empty p shells aren't projected on, so their neighbours' counts and shares take in part of that weight.", "These states are calculated without spin–orbit coupling, which would split Se 4p.", "The remaining notes are on the crystal's structure and ground state.", "Nearly all the compounds of Fr from which the hull is built are copies of like elements' compounds, so a missing competing phase is likelier than usual.", "The gap in r²SCAN+rVV10 is typically 20 to 30% too narrow, by our tests."], "structure": {"cell": {"a": 6.047, "b": 7.338, "c": 7.382, "alpha": 118.55, "beta": 105.81, "gamma": 98.01}, "sites": [["Fr", "2i", 0.2294, 0.1638, 0.371], ["Ga", "2i", 0.2447, 0.5011, 0.9971], ["Se", "2i", 0.4329, 0.2216, 0.9502], ["S", "2i", 0.1176, 0.6095, 0.2873]], "relaxed_in": "r²SCAN+rVV10", "starting_structure": "a guess, made by putting other elements into another crystal's structure, with its cell estimated from like compounds, by learned potentials and a fit to DFT's volumes"}, "values": {"filled_shells": {"Ga 4s": {"electrons_per_atom": 1.0, "centre_eV": -6.74, "lower_mark_eV": -12.9, "upper_mark_eV": -4.4}, "Ga 4p": {"electrons_per_atom": 1.7, "centre_eV": null, "lower_mark_eV": null, "upper_mark_eV": -1.4}, "Se 4p": {"electrons_per_atom": 4.7, "centre_eV": -1.37, "lower_mark_eV": -4.3, "upper_mark_eV": -0.2}, "S 3p": {"electrons_per_atom": 4.8, "centre_eV": -1.76, "lower_mark_eV": -4.8, "upper_mark_eV": -0.4}}, "shares_within_0.3_eV_of_the_valence_band_top_percent": {"Se 4p": 66, "S 3p": 30, "Ga 4p": 1, "the rest": 3}, "shares_within_0.3_eV_of_the_conduction_band_bottom_percent": {"Ga 4s": 38, "Se 4p": 16, "S 3p": 10, "Ga 4p": 6, "the rest": 30}, "shares_of_the_highest_filled_state_percent": {"Se 4p": 69, "S 3p": 28, "the rest": 2}, "shares_of_the_lowest_empty_state_percent": {"Ga 4s": 41, "Se 4p": 12, "S 3p": 12, "Ga 4p": 4, "the rest": 31}}, "ground_state": {"method": "r²SCAN+rVV10", "program": "our DFT code", "energy_above_hull_meV_per_atom": 0, "magnetic_order": "none"}, "notes_on_the_results": {"notes": ["Part of Ga 4p lies far down, among the s bands, which pull its lower mark down to −12.1 eV, and can pull its centre too, which comes out at −5.56 eV, so neither is given as a value."]}, "run_times": {"this_property": ["Our DFT code, r²SCAN+rVV10 single point with density of states (8 atoms, 100 k-points, 900-point k-mesh for the density of states): 35 s on 16 vCPUs (AMD EPYC)."]}}